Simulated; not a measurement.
{"title": "Diffusion of Be through MoP, as an interstitial", "series": ["Be in conducting borides, oxides and phosphides, between the sites", "Guests in MoP, between the sites"], "method": "Plane-wave PAW DFT in our DFT code, in a neutral periodic cell of the ideal crystal, of fixed size, at 0 K, with no zero-point energy or spin–orbit coupling. The learned potential PET-OMat-S 1.0 proposed starting structures, and gives none of the values. r²SCAN relaxed them with quicker settings: a 2×2×2 k-mesh, a smearing of 0.2 eV, coarser grids, larger cores for a host's late metals, and plane waves that fade out around 390 eV. r²SCAN's energies are single points at those structures, on a 5×5×5 mesh (interpolated from a coarser one) with that cutoff at 450 eV and a search for lower electronic and magnetic states, and are extrapolated from a smearing of 0.1 eV to none. PBEsol, RPBE and optB86b-vdW gave single points on the coarse mesh, with spin only where r²SCAN has moments and with those structures stretched to each one's own lattice, and take r²SCAN's correction for the mesh.", "search": "The potential found 6 forms and tried 25 paths between them. r²SCAN then made 9 relaxations, screened the saddles that could matter by single points, and made 3 climbing-image elastic bands, from bent starts. No saddle's vibrations were calculated. The search lets the guest push out a host atom that stays near, but adds no other defect to the ideal crystal. This is diffusion through the perfect lattice, while in a real film grain boundaries are often much faster.", "definitions": "The migration barrier is the highest saddle of the lowest path found on which the guest can travel without end, over the defect's lowest form. The highest saddle over the guest's own element is the solution energy plus the barrier. The guest comes from hexagonal close-packed Be. A relaxation volume is by how much the defect would swell the crystal at a fixed shape (which the bulk modulus also assumes), and directions are on the conventional cell's three axes.", "known_errors": "Interstitials' barriers in compounds haven't been checked against measurements. In tests, a final mesh 1.6 times as dense moved 9 barriers by 0.01 eV on average (0.4% of their size, and 0.03 eV at most), and 21 vacancies' formation energies by 0.03 eV on average (1.4% of their size, and 0.13 eV at most). Cells of twice the size moved 14 barriers by 0.09 eV on average (3.0% of their size, and 0.39 eV at most), and 12 vacancies' formation energies by 0.07 eV on average (2.3% of their size, and 0.29 eV at most). VASP in our DFT code's place moved 7 barriers by 0.01 eV on average (0.3% of their size, and 0.02 eV at most), and 4 vacancies' formation energies by 0.01 eV on average (0.3% of their size, and 0.02 eV at most). The search can miss a lower path or form. Of 53 routes that a test searched again, twice as hard and with other potentials, 4 ended with a saddle or a resting form over 0.1 eV lower, and 2 with one that much higher, by up to 23% of the barrier. ", "host": {"name": "MoP", "structure": "WC type", "space_group": "P-6m2 (187)", "r²SCAN lattice constants, Å": [3.236, 3.236, 3.181], "r²SCAN bulk modulus, GPa": 233, "supercell": "128 sites, at least 12.73 Å from their images", "formation energy, eV per atom": {"r²SCAN": -0.71, "PBEsol": -0.76, "RPBE": -0.63, "optB86b-vdW": -0.69}, "r²SCAN mean Bader charges, e": {"Mo": 0.81, "P": -0.81}, "r²SCAN chemical potentials, in eV from the pure elements'": {"Mo-rich": {"Mo": 0.0, "P": -1.41}, "P-rich": {"Mo": -1.41, "P": 0.0}}}, "values": {"migration barrier, eV": {"r²SCAN": 2.08, "PBEsol": 1.95, "RPBE": 1.86, "optB86b-vdW": 1.89}, "solution energy, eV": {"r²SCAN": 1.25, "PBEsol": 1.27, "RPBE": 1.23, "optB86b-vdW": 1.27}, "highest saddle over the guest's own element, eV": {"r²SCAN": 3.33, "PBEsol": 3.23, "RPBE": 3.1, "optB86b-vdW": 3.16}, "directions": "That barrier is for travel along [0 0 1] or any equivalent.", "migration barrier in all three dimensions (an upper bound), eV": {"r²SCAN": 3.5, "PBEsol": 3.35, "RPBE": 3.27, "optB86b-vdW": 3.4}, "agreement": "r²SCAN, PBEsol, RPBE and optB86b-vdW put the migration barrier from 1.86 to 2.08 eV, a spread of 11% of r²SCAN's value."}, "rates": {"about": "Each is log₁₀ of a rate in s⁻¹, as ν exp(−E/kT) with that functional's energy. ν is 10 THz, the frequency in a sine-shaped well of the limiting hop's r²SCAN height, length and mass. That leaves out the entropy and the number of equivalent hops, which can add two or more decades, and an error of 0.1 eV is 0.75 decades at 400 °C.", "one interstitial's passages over the highest saddle": {"100 °C": {"r²SCAN": -15.1, "PBEsol": -13.4, "RPBE": -12.1, "optB86b-vdW": -12.5}, "400 °C": {"r²SCAN": -2.6, "PBEsol": -1.6, "RPBE": -0.9, "optB86b-vdW": -1.1}, "800 °C": {"r²SCAN": 3.2, "PBEsol": 3.8, "RPBE": 4.3, "optB86b-vdW": 4.1}}}, "the lowest form, in r²SCAN": {"form": "The guest lies off the sites, 1.87 Å from the nearest.", "guest's nearest atoms' distances, Å": {"P": [2.02, 2.02, 2.02], "Mo": [2.46, 2.46, 2.46, 2.46, 2.46, 2.46]}, "guest's Bader charge, e": 1.47, "guest's Bader volume, Å³": 2.0, "guest's moment, μB": 0.0, "relaxation volume, Å³": 6.2, "atoms around the guest (x y z from it, Å)": "P 0.00 -2.02 0.00; P 1.75 1.01 0.00; P -1.75 1.01 0.00; Mo 1.63 -0.94 -1.58; Mo -1.63 -0.94 -1.58; Mo 0.00 1.88 -1.58; Mo 1.63 -0.94 1.58; Mo 0.00 1.88 1.58; Mo -1.63 -0.94 1.58"}, "the highest saddle, in r²SCAN": {"on a hop in which": "the guest moves 3.18 Å", "guest's nearest atoms' distances, Å": {"Mo": [2.14, 2.14, 2.14], "P": [2.41, 2.41, 2.41, 2.41, 2.42, 2.42]}, "guest's Bader charge, e": 1.51, "guest's Bader volume, Å³": 1.9, "guest's moment, μB": 0.0, "relaxation volume, Å³": 8.8, "atoms around the guest (x y z from it, Å)": "Mo 1.85 -1.07 0.00; Mo -1.86 -1.06 0.00; Mo -0.01 2.14 0.00; P -0.01 -1.85 1.53; P 1.60 0.93 1.54; P -0.01 -1.85 -1.54; P 1.60 0.93 -1.54; P -1.62 0.94 1.54; P -1.62 0.93 -1.54"}, "path": {"about": "Energies here are r²SCAN's with the quicker settings, over form A, which is the lowest with the final ones. These hops can be repeated without end, and each round advances the guest by 3.18 Å along [0 0 1] on average.", "forms": {"A": {"energy, eV": 0.0, "form": "The guest lies off the sites, 1.87 Å from the nearest."}}, "hops": [{"from": "A", "to": "A", "in which": "the guest moves 3.18 Å", "top, eV": 2.08}]}, "run_times": ["r²SCAN relaxation of the perfect supercell, in our DFT code (128 atoms): 72 s on 16 vCPUs (AMD EPYC).", "r²SCAN single points at the full cutoff, on the fine mesh with a search for lower electronic states, and on the coarse mesh, in our DFT code (128 atoms): 1,116 s on 16 vCPUs (Intel Xeon).", "single points in PBEsol, RPBE, optB86b-vdW, in our DFT code (128 atoms): 131 s on 8 vCPUs (AMD EPYC).", "relaxations of a reference crystal or molecule in each functional, in our DFT code, 8 runs (1 to 8 atoms): 5 to 62 s each on 8 vCPUs (AMD EPYC, Intel Xeon).", "a search for forms and paths with the learned potential PET-OMat-S 1.0, which only proposes structures (129 atoms): 579 s on 8 vCPUs (Intel Xeon).", "a stretch of the search for the lowest path, which is many r²SCAN relaxations and elastic bands, in our DFT code (129 atoms): 96 s on one H100.", "r²SCAN single points at the full cutoff, on the fine mesh with a search for lower electronic states, and on the coarse mesh, in our DFT code, 3 runs (129 atoms): 33 to 37 s each on one H100.", "single points in PBEsol, RPBE, optB86b-vdW, in our DFT code (129 atoms): 21 s on one H100."]}